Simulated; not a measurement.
{"formula": "GaNb2Te4", "space_group": "P2_1/c", "property": "Bader charges", "method": {"name": "r²SCAN+rVV10, with Bader's analysis of the density", "program": "our DFT code", "known_error": "In our tests on over 100 crystals, our DFT code's and VASP's mean charges of an element differed by 0.01 e in the median, and by about 0.3 e at most, in perchlorates, where our DFT code's match a calculation with all the electrons."}, "notes": ["A Bader charge is not an oxidation state: in a salt it's usually smaller, and in an alloy it also counts how the atoms share the space.", "Our own script averages the atoms' charges, and gives any maximum of the density on a bond between two like atoms of a non-metal or metalloid to those atoms.", "Electrons between the atoms, as in an electride, count as an atom's unless the density has a maximum there.", "The values leave out spin–orbit coupling."], "values": {"mean_charges_e": {"Ga": 0.03, "Nb": 1.11, "Te": -0.56}, "mean_basin_volumes_Å3": {"Ga": 16.4, "Nb": 15.1, "Te": 34.6}}, "structure": {"cell": {"a": 6.523, "b": 8.082, "c": 14.776, "beta": 108.04}, "sites": [["Ga", "4e", 0.25, 0.124, 0.2493], ["Nb", "4e", 0.1447, 0.7162, 0.7495], ["Nb", "4e", 0.3546, 0.0358, 0.7506], ["Te", "4e", 0.058, 0.0103, 0.3806], ["Te", "4e", 0.1259, 0.5117, 0.3817], ["Te", "4e", 0.3744, 0.7359, 0.119], ["Te", "4e", 0.4428, 0.2389, 0.1188]], "relaxed_in": "r²SCAN+rVV10", "starting_structure": "a guess, made by putting other elements into another crystal's structure, and relaxing or resizing it with learned potentials"}, "ground_state": {"method": "r²SCAN+rVV10", "program": "our DFT code", "energy_above_hull_meV_per_atom": 0, "magnetic_order": "none"}, "notes_on_the_results": {"notes": ["The remaining notes are on the crystal's structure and ground state.", "The ground state's Fermi level lies about 0.6 eV below a gap of about 0.4 eV, with 4 holes between them for every 28 atoms."]}, "run_times": {"this_property": ["Our DFT code, r²SCAN+rVV10 single point with Bader charges (28 atoms, 120 k-points): 83 s on 16 vCPUs (Intel Xeon)."]}}